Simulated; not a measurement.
{"film": "amorphous In–Sn–Zn oxide (In:Sn:Zn = 4:1:1)", "defect": "one H in an oxygen vacancy", "series": "Single H atoms in oxygen vacancies in amorphous In–Sn–Zn oxide (In:Sn:Zn = 4:1:1), from site to site", "method": "Plane-wave PAW DFT in our DFT code, at the one k-point (¼, ¼, ¼) and at the film's own fixed lattice. r²SCAN found the structures, with the middle of a smooth cutoff at 330 eV in the searches and then at 540 eV. HSE06, DD-PBE0 and HISS are single points at those structures, at 510 eV. DD-PBE0 has 1/ε∞ = 0.248 of exact exchange, by the film's calculated ε∞, and HISS is a double range-separated hybrid. An even number of electrons was relaxed without spin, and then tested for a lower magnetic state in r²SCAN, but in the hybrids only at saddles with a narrow gap. \"HSE06, relaxed\" is no single point, but has each structure converged again in HSE06. At each charge DFT relaxed starting structures about the site, and for a full shell that stayed there a learned potential proposed more. The lowest form at the site was taken, which needn't be the lowest in the cell. Where hops were searched, it then settled, step by step, into any lower minimum that it reaches with its electrons kept, either over less than 0.2 eV or, if that minimum is no hop away, by a way no higher than its lowest hop. Values are for the settled form unless they say otherwise. Only forms with the H on metal were searched, and a hydroxyl beside trapped electrons may lie lower, as one did by 1.1 eV in r²SCAN in a cell of amorphous SnO₂. Further electrons count as the defect's if a metal within 4.2 Å of the H has a good share of them, so their trap may be a new bond beside it. Some starts at −1 moved metals, an O or the H by 1 to 3 Å to make room for one, and how fast such a form arises is unknown. The learned potential followed up only the first round of those starts, and only where that gave a new or lower form. A hop moves an O or H by over 1.5 Å to another site, or changes what an H is bonded to. It keeps any trapped electrons at every minimum and saddle on its way, and in r²SCAN has a barrier back of at least 0.15 eV. Its barrier is r²SCAN's highest saddle over the start, with no zero-point energy or correction for images. Where it has several, those within 0.1 eV of that one were tested too, and some lower ones, as where its prefactor is large. Its rate adds the waiting time over any of them that lengthens the wait by a quarter or more in some method. An untested one may still be the slowest. A rate is along that one way, and counts no time in any minimum but the start. A hop's end may fall further. A single hop may be undone, so these aren't the activation energies of diffusion. Climbing-image nudged elastic bands (NEBs) ran towards the likeliest neighbouring minima. A saddle was sought at each hump, and any that converged was relaxed down both sides, until saddles, or NEBs with no hump, joined the two ends, or a few rounds had run. The lowest hops found are given, with each sort of end in turn. Rates are from harmonic transition-state theory with quantum modes and no thermal expansion, times Skodje and Truhlar's tunnelling factor for a parabolic barrier. A prefactor is one saddle's rate divided by exp(−barrier/kT), so it includes the zero-point energy, which the barrier leaves out. Every method's rate has r²SCAN's prefactor, in which any other mode within 15 cm⁻¹ of zero counts as 15. The modes are the whole cell's, at the lower cutoff. Structures and charges are r²SCAN's. A metal counts as bonded to O and to H within 2.65 and 2.45 Å for In, 2.6 and 2.35 Å for Sn and 2.5 and 2.25 Å for Zn. A bond to O is broken or made if it passes that by 0.15 Å on both sides. Coordinates are in Å from the O, the vacant site, the H or the middle of two H.", "film's_making": "The film is modelled by 6 cubic and periodic cells of 150 atoms, with no surface and no hydrogen of their own. They're fully oxidised (In at +3, Sn at +4, Zn at +2), so no cation dopes them, and they have no carriers. A learned potential cooled each from a melt, at 30 K/ps from 1,900 to 700 K, at no pressure. Its cations began mixed at random, and cells so small can't show whether they would separate. r²SCAN relaxed the cells to zero pressure, though a cube keeps a shear stress, mostly of 1 to 2 GPa, and aged them: it put a vacancy (neutral, and +2) or a proton at each O, or a hydride beside each metal atom, relaxed, undid that and relaxed again, and kept forms that were over 0.04 eV lower with no O–O or metal–metal bond. A wider search can still find lower ones. A sputtered or ALD film isn't made so, and its structure may differ.", "known_errors": "A random sample of defects was repeated, across some tens of amorphous oxides of In or Sn with various other cations. At the same structures, 55 r²SCAN barriers differed in VASP by 0.04 eV (root mean square; 5% of their mean). Against the RPA at the same structures, 227 barriers differed by 14% of their mean in r²SCAN, 8% in HSE06, 7% in DD-PBE0 and 18% in HISS (root mean squares). On average r²SCAN's were 7% lower, and HISS's 7% higher. The following tests are of the same methods in amorphous In–Ga–Zn oxides, and not in this film. At 34 sites r²SCAN's search was repeated with twice the effort and another seed. Of their 50 lowest barriers, 37 stayed within 0.05 eV. The rest moved by a median of 24%, and three several-fold, mostly as the defect began in another form. At the full cutoff and with opposite finite differences, 12 hops' r²SCAN prefactors moved by 0.08 of a decade (root mean square; 20%), but the harmonic approximation itself wasn't tested. Converged again in cells eight times as large, in r²SCAN at the lower cutoff, 61 barriers moved by 0.10 eV (root mean square; 12% of their mean), and most where the defect rearranges the film widely. Nine more had saddles whose filled level lay over r²SCAN's conduction edge or within 0.3 eV of it, and at least four of those ionised. Even with their electrons kept at the defect, the nine fell by 25% on average (17% in HSE06 at those structures), and two by over 75%.", "lab_check": "Nothing that this method gives for defects in this film has been checked against measurements. Against six measured amorphous oxides with Sn or Mg, HSE06's gaps were on average 31% too narrow, and HISS's and DD-PBE0's 12 and 15% off (root mean squares). What follows is of the same method in oxides of In, Ga and Zn alone. We found no measured barrier or rate that is known to be this defect's, so these values are unchecked. Models of films' anneals and transistors' drift that were built on like calculations have missed their tests against measurements.", "cell": {"atoms": "In40 Sn10 Zn10 O90", "side_Å": 12.62, "film's_density_g/cm³": 6.72}, "site": "cell 5, site 115 (InSn2), an O that was chosen at random, apart from its cell's others", "charges": [{"charge": "+1", "start": {"vacant_O_site_in_the_perfect_film": {"its_metals_(and_how_many_O_each_has)": "Sn at 2.03 Å (6 O), Sn at 2.07 Å (6 O), In at 2.10 Å (6 O)", "Bader_charge_e": -1.3, "electron's_potential_energy_over_the_mean_at_O_eV": -0.07}, "hydrogen_is": "H on metal", "hydrogen": [{"nearest_O_Å": 2.632, "its_metals": "Sn at 1.83 Å (5 O), In at 2.06 Å (5 O)", "Bader_charge_e": -0.44}]}, "search": "95 relaxations at neighbouring places, 65 NEBs and 81 saddles", "ionising": "It can give electrons to the conduction band, as it becomes a hydroxyl. In r²SCAN the lowest such way found has its top 2.03 eV over the start. That is only an upper bound, and has no rate, since the band lies well over its true edge at this k-point.", "hops": [{"hop": "from H on metal to a hydroxyl", "saddles_on_the_way": 1, "H_moves_Å": [1.94], "film's_change": {"furthest_move": "Zn by 1.53 Å", "move_over_0.5_Å": "2 Zn, 1 In and 1 O", "bonds_broken": "3 In–O and 2 Zn–O", "bonds_made": "4 In–O and 3 Zn–O"}, "saddle": {"its_unstable_mode_moves_most": "H", "hydrogen": [{"nearest_O_Å": 1.494, "its_metals": "Sn at 1.94 Å (4 O)", "Bader_charge_e": 0.03}], "atoms_within_3.5_Å_of_the_moving_H_xyz": "H 0.00 0.00 0.00; O 0.50 1.02 0.97; Sn -0.48 -1.87 0.06; O -1.55 -1.13 1.83; O -2.40 1.33 -0.08; O 1.28 -2.29 0.93; In -0.02 -0.05 2.82; In -2.02 0.32 -1.95; Sn 2.25 1.94 0.48; O 2.21 1.57 -1.48; In -1.19 2.65 1.16; O -2.78 -1.49 -1.20; O -0.96 1.94 -2.61; O 3.42 0.18 0.70", "imaginary_wavenumber_cm⁻¹": 1204}, "end": {"hydrogen_is": "a hydroxyl", "hydrogen": [{"nearest_O_Å": 0.976, "next_O_Å": 2.56, "between_those_O_Å": 2.93, "nearest_O's_metals": "Sn at 2.14 Å (6 O), In at 2.32 Å (5 O), In at 2.43 Å (7 O)", "Bader_charge_e": 0.56}], "trapped_electrons": {"of_the_highest_filled_level": "Sn with 4 O has 20% (and gains 0.86 e), In with 5 O has 7% (and gains 0.21 e)", "closest_of_those_metals": "Sn–In at 3.13 Å, against 3.28 in the perfect film"}}, "end_over_the_start_eV": {"r²SCAN": 0.34, "HSE06": 0.47, "DD-PBE0": 0.48, "HISS": 0.88}, "barrier_eV": {"r²SCAN": 1.48, "HSE06": 1.7, "DD-PBE0": 1.7, "HISS": 2.12}, "barrier's_range_across_methods": {"eV": 0.63, "percent_of_their_mean": 36}, "zero-point_change_eV": -0.15, "rates": {"100 °C": {"prefactor_THz": 18000.0, "log10_of_the_rate_per_second": {"r²SCAN": -3.8, "HSE06": -6.6, "DD-PBE0": -6.7, "HISS": -12.3}, "range_in_decades": 8.5, "H's_rate_over_D's": 3.5}, "250 °C": {"prefactor_THz": 4800.0, "log10_of_the_rate_per_second": {"r²SCAN": 1.4, "HSE06": -0.7, "DD-PBE0": -0.7, "HISS": -4.7}, "range_in_decades": 6.1, "H's_rate_over_D's": 2.1}, "400 °C": {"prefactor_THz": 2900.0, "log10_of_the_rate_per_second": {"r²SCAN": 4.4, "HSE06": 2.8, "DD-PBE0": 2.7, "HISS": -0.4}, "range_in_decades": 4.7, "H's_rate_over_D's": 1.8}}, "notes": ["At the end, in r²SCAN, the highest filled level lies over the conduction edge or within 0.3 eV of it, so in a larger cell the band may take its electrons.", "Its prefactor is unusually large, as the modes are much softer at the saddle. The harmonic rate may be too high."]}, {"hop": "from H on metal to a hydroxyl", "saddles_on_the_way": 1, "H_moves_Å": [3.61], "film's_change": {"furthest_move": "In by 0.54 Å", "move_over_0.5_Å": "1 In and 1 O", "bonds_broken": "1 In–O and 1 Sn–O", "bonds_made": "1 In–O and 1 Zn–O"}, "saddle": {"its_unstable_mode_moves_most": "H", "hydrogen": [{"nearest_O_Å": 1.69, "its_metals": "Sn at 1.72 Å (3 O)", "Bader_charge_e": -0.09}], "atoms_within_3.5_Å_of_the_moving_H_xyz": "H 0.00 0.00 0.00; O -0.26 -1.46 -0.81; Sn -0.31 -0.09 1.69; In 0.41 -0.22 -2.64; Zn -2.11 -1.06 -1.30; O -2.69 0.25 0.08; O -1.55 0.57 -2.41; In -2.00 2.04 -0.76; O -0.97 -1.94 2.01; O 1.51 -0.44 2.55; O 3.09 0.19 -0.37; O 1.59 1.55 -2.37; In -0.45 -3.24 0.42", "imaginary_wavenumber_cm⁻¹": 954}, "end": {"hydrogen_is": "a hydroxyl", "hydrogen": [{"nearest_O_Å": 0.991, "next_O_Å": 1.71, "between_those_O_Å": 2.65, "nearest_O's_metals": "Zn at 2.03 Å (4 O), In at 2.14 Å (6 O)", "Bader_charge_e": 0.62}], "trapped_electrons": {"of_the_highest_filled_level": "Sn with 3 O has 34% (and gains 1.04 e)"}}, "end_over_the_start_eV": {"r²SCAN": -0.51, "HSE06": -0.68, "DD-PBE0": -0.68, "HISS": -0.64}, "barrier_eV": {"r²SCAN": 1.57, "HSE06": 1.54, "DD-PBE0": 1.55, "HISS": 1.6}, "barrier's_range_across_methods": {"eV": 0.06, "percent_of_their_mean": 4}, "zero-point_change_eV": -0.03, "rates": {"100 °C": {"prefactor_THz": 69.0, "log10_of_the_rate_per_second": {"r²SCAN": -7.4, "HSE06": -7.0, "DD-PBE0": -7.1, "HISS": -7.8}, "range_in_decades": 0.8, "H's_rate_over_D's": 2.1}, "250 °C": {"prefactor_THz": 50.0, "log10_of_the_rate_per_second": {"r²SCAN": -1.5, "HSE06": -1.2, "DD-PBE0": -1.2, "HISS": -1.7}, "range_in_decades": 0.6, "H's_rate_over_D's": 1.6}, "400 °C": {"prefactor_THz": 45.0, "log10_of_the_rate_per_second": {"r²SCAN": 1.9, "HSE06": 2.1, "DD-PBE0": 2.1, "HISS": 1.7}, "range_in_decades": 0.4, "H's_rate_over_D's": 1.5}}}, {"hop": "H moves among the metals", "saddles_on_the_way": 4, "H_moves_Å": [2.78], "film's_change": {"furthest_move": "O by 3.02 Å", "move_over_0.5_Å": "9 O, 1 Sn, 1 In and 2 Zn", "bonds_broken": "8 In–O, 4 Sn–O and 1 Zn–O", "bonds_made": "5 In–O, 5 Sn–O and 2 Zn–O"}, "saddle": {"its_unstable_mode_moves_most": "H", "hydrogen": [{"nearest_O_Å": 2.375, "its_metals": "In at 1.83 Å (4 O)", "Bader_charge_e": -0.43}], "atoms_within_3.5_Å_of_the_moving_H_xyz": "H 0.00 0.00 0.00; In -0.79 0.38 1.60; O -0.75 -2.14 -0.71; O 1.15 1.00 1.96; In 1.27 -1.94 -0.89; O -2.36 0.94 0.27; In 2.17 1.51 0.07; O 2.43 -0.25 -1.06; In -2.35 -0.83 -1.01; O 0.82 2.01 -1.69; In -1.38 2.28 -1.35; O -1.44 -1.58 2.33; O -1.98 0.60 -2.40; In 1.61 0.39 -3.00; Zn -0.88 -3.26 0.85", "imaginary_wavenumber_cm⁻¹": 97}, "end": {"hydrogen_is": "H on metal", "hydrogen": [{"nearest_O_Å": 2.74, "its_metals": "In at 1.95 Å (5 O), In at 2.10 Å (5 O), In at 2.30 Å (5 O)", "Bader_charge_e": -0.5}]}, "end_over_the_start_eV": {"r²SCAN": 0.44, "HSE06": 0.15, "DD-PBE0": 0.16, "HISS": -0.07}, "barrier_eV": {"r²SCAN": 2.62, "HSE06": 2.41, "DD-PBE0": 2.42, "HISS": 2.42}, "barrier's_range_across_methods": {"eV": 0.21, "percent_of_their_mean": 9}, "zero-point_change_eV": 0.05, "rates": {"100 °C": {"prefactor_THz": 1.2, "log10_of_the_rate_per_second": {"r²SCAN": -23.3, "HSE06": -20.5, "DD-PBE0": -20.6, "HISS": -20.6}, "range_in_decades": 2.9, "H's_rate_over_D's": 1.2}, "250 °C": {"prefactor_THz": 1.5, "log10_of_the_rate_per_second": {"r²SCAN": -13.1, "HSE06": -11.0, "DD-PBE0": -11.2, "HISS": -11.1}, "range_in_decades": 2.0, "H's_rate_over_D's": 1.1}, "400 °C": {"prefactor_THz": 1.7, "log10_of_the_rate_per_second": {"r²SCAN": -7.4, "HSE06": -5.8, "DD-PBE0": -5.9, "HISS": -5.9}, "range_in_decades": 1.6, "H's_rate_over_D's": 1.1}}}], "notes": ["The search ended while the defect was still finding lower forms, so few of this one's hops were tried.", "At the start, relaxing in HSE06 led to another structure, with a move of 1.2 Å, so that has no value."]}], "note_on_the_runs": "A run of rough relaxations has up to four, with the time of all and the steps of the longest.", "run_times": ["rough r²SCAN relaxations of a search, in our DFT code, 40 runs (150 atoms): 376 to 1,945 s each on 4 vCPUs (AMD EPYC, AMD EPYC 9755, Intel Xeon).", "rough r²SCAN bands, with their saddles and descents, in our DFT code, 65 runs (150 atoms): 156 to 7,421 s each on 4 vCPUs (AMD EPYC, AMD EPYC 9755, Intel Xeon).", "r²SCAN saddle search and single point, in our DFT code, 4 runs (150 atoms): 269 to 734 s each on 8 vCPUs (AMD EPYC 9755, Intel Xeon).", "single points in HSE06, DD-PBE0, HISS, with the search for lower states, in our DFT code, 6 runs (150 atoms): 36 to 50 s each on one H100.", "HSE06 saddle search and single point, in our DFT code, 3 runs (150 atoms): 30 to 32 s each on one H100.", "r²SCAN relaxation and single point, in our DFT code, 3 runs (150 atoms): 247 to 406 s each on 8 vCPUs (AMD EPYC 9755, Intel Xeon).", "HSE06 relaxation and single point, in our DFT code, 3 runs (150 atoms): 21 to 30 s each on one H100.", "the whole cell's rough r²SCAN force constants, by finite differences, in our DFT code, 4 runs (150 atoms): 160 to 207 s each on one H100."]}